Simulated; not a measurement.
{"subject": "Diffusion of S along the Σ7 (321)[-111] symmetric tilt boundary of Ir (fcc)", "series": ["Solutes and the host's own atoms diffusing along the Σ7 (321)[-111] symmetric tilt boundary of Ir (fcc), in which the moving element changes", "Diffusion of S along grain boundaries of Ir (fcc), in which the boundary changes", "Diffusion of S along the Σ7 (321)[-111] symmetric tilt boundary of metals, in which the host changes"], "method": "Plane-wave PAW r²SCAN, at a cutoff of 570 eV, with no spin–orbit coupling, zero-point energy, tunnelling or entropy. The periodic cell has 144 sites and one defect, 8.6 Å from its images. Its size is fixed, as are the atoms at its second boundary, 12.6 Å away. The perfect crystal's cell has 108 sites, and meshes that are about as dense. A learned potential proposed the defect's forms and the hops between them, some of several atoms at once, within about 4.5 Å of the boundary. An optimiser of ours then relaxed on r²SCAN's forces the forms that might be lowest, and the forms and saddles of the lowest routes, aiming at 0.03 eV/Å, on 5 k-points and with a Gaussian smearing of 0.25 eV. Those runs had no spin. It passed by those of the host's hops that the potential, corrected by the case's DFT results, put about 0.3 eV or more under their route's top. Hops in which atoms pass from site to site in a ring round the cell were left out. Each relaxed hop was traced from end to end, in steps that move no atom by more than about 1 Å, so a short one may have no points but its ends and its top. No frequencies were calculated. Each energy is a single point on 29 k-points, with a search for lower electronic states, extrapolated from a smearing of 0.15 eV. There the program solves a few k-points and interpolates to the rest, and the search's trials take a coarser mesh. The other methods are such single points on r²SCAN's deciding structures, on 29 k-points, scaled to their own volume of Ir: PBEsol (330 eV, lengths × 0.9959) and RPBE (330 eV, lengths × 1.011). Lengths, charges and moments are r²SCAN's. A route is a chain of hops that carries S on without end, at least partly along the named direction, and its migration barrier is its highest point over that defect's lowest form. A guest and its vacancy or extra atom travel together, within about half the cell's width, so routes on which they part are left out. Each activation energy counts from the lowest state in its own cell, so where the boundary binds the mover it can have a higher one than the crystal and still carry more. An activation energy adds the cost of forming that defect from the lowest state of S in the same cell, with the host's atoms taken from or given to the perfect crystal.", "known_errors": "In random cases without a gap, a second search, twice as hard and on another potential, changed the easiest direction's value by 0.03 eV on average (2% of the mean value), and by over 0.1 eV in 4 of 32, and the other direction's by 0.02 eV on average (1% of the mean value), and by over 0.1 eV in 3 of 32. In tests, mostly of metals' grain boundaries, a new search in a cell of about twice the area changed the easiest direction's value by 0.15 eV on average (8% of the mean value), and by over 0.1 eV in 7 of 12, and the other direction's by 0.13 eV on average (6% of the mean value), and by over 0.1 eV in 3 of 11. One ordered boundary or interface at 0 K isn't a real one, which is more disordered and has many routes.", "lab_check": "This sort missed its lab check, of activation energies in metals. Differences between guests in one metal were off by 0.41 eV, or 148% of their measured size. Differences between metals' self-diffusion were off by 0.50 eV, or 54% of their measured size. Most guests' measurements are of the triple product, which includes segregation, and were compared with the route's top over the guest in the perfect crystal. The median of three of our higher-energy boundaries stood for a polycrystal. Each was taken in its easiest direction, though a real polycrystal needs the harder ones too.", "clean_boundary": {"method": "r²SCAN", "crystal": "fcc", "sigma": 7, "disorientation_deg": 38.21, "energy_J_m2": 1.521, "excess_volume_A": 0.28, "work_of_separation_J_m2": 4.77, "roomiest_hole_radius_A": 2.17, "roomiest_hole_radius_in_the_bulk_A": 1.92, "repeat_in_coincidence_cells": 1, "found_by": "A search of 1,725 trials on interatomic potentials, ranked by the learned PET-MAD, varied the grains' slide, the boundary's number of atoms and its repeat, at the crystal's composition. r²SCAN relaxed the lowest candidates, and this is the lowest of those that ended soundly, or the simplest that ties with it."}, "in_the_perfect_crystal": [{"defect": "S on a site", "searched": {"PET-MAD": {"starts": 5, "forms": 2}, "r²SCAN": {"forms": 2}}, "forms": [{"form": "A", "S": {"neighbours_A": {"Ir": [2.34, 2.34, 2.35, 2.35]}, "next_atom_beyond_those_A": 2.83, "Voronoi_volume_A3": 14.2, "from_the_nearest_Ir_site_A": 0.62, "Bader_charge_e": -0.19}, "over_the_lowest_form_eV": {"r²SCAN": 0.0}}, {"form": "B", "S": {"neighbours_A": {"Ir": [2.3, 2.31, 2.31]}, "next_atom_beyond_those_A": 2.79, "Voronoi_volume_A3": 14.3, "from_the_nearest_Ir_site_A": 0.58, "Bader_charge_e": -0.17}, "over_the_lowest_form_eV": {"r²SCAN": 0.07}}], "lowest_form_over_the_lowest_state_of_S_here_eV": {"r²SCAN": 0.0, "PBEsol": 0.0, "RPBE": 0.0}}, {"defect": "S in place of Ir, with one Ir vacancy", "searched": {"PET-MAD": {"starts": 20, "forms": 9, "paths": 128}, "r²SCAN": {"forms": 2, "paths": 5, "further_tops_looked_at": 1}}, "forms": [{"form": "A", "S": {"neighbours_A": {"Ir": [2.35, 2.35, 2.35, 2.35]}, "next_atom_beyond_those_A": 2.92, "Voronoi_volume_A3": 16.8, "from_the_nearest_Ir_site_A": 0.96, "Bader_charge_e": -0.24}, "emptiest_Ir_site_before_it_was_emptied": {"neighbours_A": {"Ir": [2.72, 2.72, 2.72, 2.72, 2.72, 2.72, 2.72, 2.72, 2.72, 2.72, 2.72, 2.72]}, "next_atom_beyond_those_A": 3.84, "Voronoi_volume_A3": 14.2}, "nearest_atom_to_that_site_now_A": 1.76, "S_to_that_A": 1.76, "over_the_lowest_form_eV": {"r²SCAN": 0.0}}, {"form": "B", "S": {"neighbours_A": {"Ir": [2.27, 2.27, 2.5, 2.5]}, "next_atom_beyond_those_A": 2.82, "Voronoi_volume_A3": 15.8, "from_the_nearest_Ir_site_A": 0.6, "Bader_charge_e": -0.19}, "emptiest_Ir_site_before_it_was_emptied": {"neighbours_A": {"Ir": [2.72, 2.72, 2.72, 2.72, 2.72, 2.72, 2.72, 2.72, 2.72, 2.72, 2.72, 2.72]}, "next_atom_beyond_those_A": 3.84, "Voronoi_volume_A3": 14.2}, "nearest_atom_to_that_site_now_A": 2.52, "S_to_that_A": 2.52, "over_the_lowest_form_eV": {"r²SCAN": 0.45}}], "lowest_form_over_the_lowest_state_of_S_here_eV": {"r²SCAN": 0.74, "PBEsol": 1.05, "RPBE": 0.8}, "main_hops": [{"hop": 1, "between_forms": ["B", "A"], "atoms_that_move_A": [["Ir", 2.68]], "Ir_at_the_top": {"neighbours_A": {"S": [2.28], "Ir": [2.53, 2.57, 2.59, 2.8, 2.84, 2.86]}, "next_atom_beyond_those_A": 3.28, "Voronoi_volume_A3": 17.6, "Bader_charge_e": 0.11}, "top_over_its_two_ends_eV": {"r²SCAN": [1.52, 1.97]}, "top_over_the_lowest_form_eV": {"r²SCAN": 1.97}}], "lowest_route_in_any_direction": {"hops_in_a_repeat": 7, "repeat_A": 2.72, "highest_hop": 1, "migration_barrier_eV": {"r²SCAN": 1.97, "PBEsol": 1.97, "RPBE": 1.83}}}, {"defect": "S as an interstitial, or on a site beside an interstitial Ir atom", "not_calculated": "The learned potential put this defect's forms, and any routes that it found, over 1 eV above another's."}], "at_the_boundary": [{"defect": "S on a site", "searched": {"PET-MAD": {"starts": 24, "forms": 11}, "r²SCAN": {"forms": 1}}, "forms": [{"form": "A", "S": {"height_A": 0.32, "neighbours_A": {"Ir": [2.27, 2.38, 2.39, 2.41]}, "next_atom_beyond_those_A": 2.76, "Voronoi_volume_A3": 15.5, "from_the_nearest_Ir_site_A": 0.68, "Bader_charge_e": -0.24}, "over_the_lowest_form_eV": {"r²SCAN": 0.0}}], "lowest_form_over_the_lowest_state_of_S_here_eV": {"r²SCAN": 0.0, "PBEsol": 0.0, "RPBE": 0.0}}, {"defect": "S in place of Ir, with one Ir vacancy", "searched": {"PET-MAD": {"starts": 289, "forms": 336, "paths": 874}, "r²SCAN": {"forms": 26, "paths": 23, "further_tops_looked_at": 43}}, "forms": [{"form": "A", "S": {"height_A": 0.51, "neighbours_A": {"Ir": [2.31, 2.31, 2.42, 2.49]}, "next_atom_beyond_those_A": 3.16, "Voronoi_volume_A3": 17.5, "from_the_nearest_Ir_site_A": 0.82, "Bader_charge_e": -0.26}, "emptiest_Ir_site_before_it_was_emptied": {"height_A": 0.54, "neighbours_A": {"Ir": [2.52, 2.55, 2.58, 2.6, 2.63, 2.64, 2.66, 2.68, 2.73]}, "next_atom_beyond_those_A": 3.5, "Voronoi_volume_A3": 14.7}, "nearest_atom_to_that_site_now_A": 1.84, "S_to_that_A": 1.84, "over_the_lowest_form_eV": {"r²SCAN": 0.0}}, {"form": "B", "S": {"height_A": 0.25, "neighbours_A": {"Ir": [2.26, 2.36, 2.39, 2.43]}, "next_atom_beyond_those_A": 2.76, "Voronoi_volume_A3": 15.6, "from_the_nearest_Ir_site_A": 0.71, "Bader_charge_e": -0.24}, "emptiest_Ir_site_before_it_was_emptied": {"height_A": 0.89, "neighbours_A": {"Ir": [2.52, 2.55, 2.64, 2.64, 2.64, 2.72, 2.79, 2.8, 2.93, 2.95]}, "next_atom_beyond_those_A": 3.29, "Voronoi_volume_A3": 15.6}, "nearest_atom_to_that_site_now_A": 2.4, "S_to_that_A": 3.8, "over_the_lowest_form_eV": {"r²SCAN": 0.91}}, {"form": "C", "S": {"height_A": 0.08, "neighbours_A": {"Ir": [2.25, 2.28, 2.29]}, "next_atom_beyond_those_A": 3.04, "Voronoi_volume_A3": 18.5, "from_the_nearest_Ir_site_A": 1.26, "Bader_charge_e": -0.19}, "emptiest_Ir_site_before_it_was_emptied": {"height_A": 0.54, "neighbours_A": {"Ir": [2.52, 2.55, 2.58, 2.6, 2.63, 2.64, 2.66, 2.68, 2.73]}, "next_atom_beyond_those_A": 3.5, "Voronoi_volume_A3": 14.7}, "nearest_atom_to_that_site_now_A": 1.54, "S_to_that_A": 1.54, "over_the_lowest_form_eV": {"r²SCAN": 0.93}}, {"form": "D", "S": {"height_A": 0.46, "neighbours_A": {"Ir": [2.19, 2.22, 2.27, 2.33]}, "next_atom_beyond_those_A": 2.74, "Voronoi_volume_A3": 15.1, "from_the_nearest_Ir_site_A": 0.93, "Bader_charge_e": -0.28}, "emptiest_Ir_site_before_it_was_emptied": {"height_A": 0.54, "neighbours_A": {"Ir": [2.52, 2.55, 2.58, 2.6, 2.63, 2.64, 2.66, 2.68, 2.73]}, "next_atom_beyond_those_A": 3.5, "Voronoi_volume_A3": 14.7}, "nearest_atom_to_that_site_now_A": 2.3, "S_to_that_A": 2.67, "over_the_lowest_form_eV": {"r²SCAN": 1.11}}, {"form": "E", "S": {"height_A": 0.13, "neighbours_A": {"Ir": [2.19, 2.21, 2.25, 2.37]}, "next_atom_beyond_those_A": 2.94, "Voronoi_volume_A3": 15.1, "from_the_nearest_Ir_site_A": 1.03, "Bader_charge_e": -0.28}, "emptiest_Ir_site_before_it_was_emptied": {"height_A": 0.54, "neighbours_A": {"Ir": [2.52, 2.55, 2.58, 2.6, 2.63, 2.64, 2.66, 2.68, 2.73]}, "next_atom_beyond_those_A": 3.5, "Voronoi_volume_A3": 14.7}, "nearest_atom_to_that_site_now_A": 2.37, "S_to_that_A": 2.49, "over_the_lowest_form_eV": {"r²SCAN": 1.13}}, {"form": "F", "S": {"height_A": 0.6, "neighbours_A": {"Ir": [2.26, 2.4, 2.43, 2.54]}, "next_atom_beyond_those_A": 2.93, "Voronoi_volume_A3": 17.7, "from_the_nearest_Ir_site_A": 0.62, "Bader_charge_e": -0.21}, "emptiest_Ir_site_before_it_was_emptied": {"height_A": 0.54, "neighbours_A": {"Ir": [2.52, 2.55, 2.58, 2.6, 2.63, 2.64, 2.66, 2.68, 2.73]}, "next_atom_beyond_those_A": 3.5, "Voronoi_volume_A3": 14.7}, "nearest_atom_to_that_site_now_A": 2.1, "S_to_that_A": 2.73, "over_the_lowest_form_eV": {"r²SCAN": 1.28}}], "lowest_form_over_the_lowest_state_of_S_here_eV": {"r²SCAN": 0.68, "PBEsol": 0.83, "RPBE": 0.64}, "main_hops": [{"hop": 1, "between_forms": ["D", "E"], "atoms_that_move_A": [["S", 1.64]], "S_at_the_top": {"height_A": 0.15, "neighbours_A": {"Ir": [2.11, 2.13, 2.14]}, "next_atom_beyond_those_A": 2.95, "Voronoi_volume_A3": 16.7, "Bader_charge_e": -0.22}, "top_over_its_two_ends_eV": {"r²SCAN": [0.4, 0.39]}, "top_over_the_lowest_form_eV": {"r²SCAN": 1.52}}, {"hop": 2, "between_forms": ["C", "B"], "atoms_that_move_A": [["Ir", 2.53], ["S", 1.11]], "S_at_the_top": {"height_A": 0.14, "neighbours_A": {"Ir": [2.29, 2.32, 2.35, 2.36]}, "next_atom_beyond_those_A": 2.8, "Voronoi_volume_A3": 16.1, "Bader_charge_e": -0.23}, "top_over_its_two_ends_eV": {"r²SCAN": [0.79, 0.81]}, "top_over_the_lowest_form_eV": {"r²SCAN": 1.72}}, {"hop": 3, "between_forms": ["one that isn't listed", "A"], "atoms_that_move_A": [["Ir", 1.75], ["Ir", 1.28], ["Ir", 0.84]], "Ir_at_the_top": {"height_A": 0.57, "neighbours_A": {"Ir": [2.5, 2.53, 2.58, 2.59, 2.65, 2.67, 2.91]}, "next_atom_beyond_those_A": 3.21, "Voronoi_volume_A3": 16.9, "Bader_charge_e": 0.02}, "top_over_the_lowest_form_eV": {"r²SCAN": 1.8}}, {"hop": 4, "between_forms": ["one that isn't listed", "B"], "atoms_that_move_A": [["Ir", 3.03]], "Ir_at_the_top": {"height_A": 0.59, "neighbours_A": {"Ir": [2.4, 2.54, 2.62, 2.71, 2.75, 2.98], "S": [2.96]}, "next_atom_beyond_those_A": 3.27, "Voronoi_volume_A3": 18.6, "Bader_charge_e": 0.06}, "top_over_the_lowest_form_eV": {"r²SCAN": 1.85}}, {"hop": 5, "between_forms": ["F", "A"], "atoms_that_move_A": [["Ir", 2.27], ["Ir", 2.08]], "Ir_at_the_top": {"height_A": 0.63, "neighbours_A": {"Ir": [2.36, 2.52, 2.52, 2.65, 2.7, 2.73]}, "next_atom_beyond_those_A": 3.29, "Voronoi_volume_A3": 18.0, "Bader_charge_e": 0.02}, "top_over_its_two_ends_eV": {"r²SCAN": [0.61, 1.89]}, "top_over_the_lowest_form_eV": {"r²SCAN": 1.89}}], "lowest_route_along_[-111]": {"hops_in_a_repeat": 30, "repeat_A": {"[-111]": 6.66, "[1-45]": 0.0}, "highest_hop": 2, "migration_barrier_eV": {"r²SCAN": 1.72, "PBEsol": 1.81, "RPBE": 1.57}}, "lowest_route_along_[1-45]": {"highest_hop": 5, "migration_barrier_eV": {"r²SCAN": 1.89, "PBEsol": 2.1, "RPBE": 1.72}}}, {"defect": "S as an interstitial, or on a site beside an interstitial Ir atom", "searched": {"PET-MAD": {"starts": 171, "forms": 58, "paths": 918}, "r²SCAN": {"forms": 4, "paths": 6, "further_tops_looked_at": 10}}, "forms": [{"form": "A", "S": {"height_A": 0.47, "neighbours_A": {"Ir": [2.27, 2.27, 2.28, 2.34, 2.34, 2.4, 2.67, 2.69, 2.72]}, "next_atom_beyond_those_A": 3.37, "Voronoi_volume_A3": 11.3, "from_the_nearest_Ir_site_A": 2.11, "Bader_charge_e": -0.32}, "over_the_lowest_form_eV": {"r²SCAN": 0.0}}, {"form": "B", "S": {"height_A": 0.42, "neighbours_A": {"Ir": [2.13, 2.19, 2.2, 2.21, 2.25]}, "next_atom_beyond_those_A": 3.09, "Voronoi_volume_A3": 12.5, "from_the_nearest_Ir_site_A": 1.69, "Bader_charge_e": -0.24}, "over_the_lowest_form_eV": {"r²SCAN": 0.26}}, {"form": "C", "S": {"height_A": 0.87, "neighbours_A": {"Ir": [2.11, 2.15, 2.16, 2.18, 2.22]}, "next_atom_beyond_those_A": 2.98, "Voronoi_volume_A3": 12.1, "from_the_nearest_Ir_site_A": 1.76, "Bader_charge_e": -0.18}, "over_the_lowest_form_eV": {"r²SCAN": 0.72}}, {"form": "D", "S": {"height_A": 0.04, "neighbours_A": {"Ir": [2.16, 2.17, 2.2, 2.22, 2.36]}, "next_atom_beyond_those_A": 3.09, "Voronoi_volume_A3": 13.1, "from_the_nearest_Ir_site_A": 1.3, "Bader_charge_e": -0.23}, "host_atoms_well_off_their_sites": 1, "over_the_lowest_form_eV": {"r²SCAN": 1.23}}], "lowest_form_over_the_lowest_state_of_S_here_eV": {"r²SCAN": 1.12, "PBEsol": 0.93, "RPBE": 1.02}, "main_hops": [{"hop": 1, "between_forms": ["A", "C"], "atoms_that_move_A": [["S", 1.77]], "S_at_the_top": {"height_A": 0.71, "neighbours_A": {"Ir": [2.12, 2.13, 2.16, 2.35, 2.36, 2.55]}, "next_atom_beyond_those_A": 2.9, "Voronoi_volume_A3": 12.0, "Bader_charge_e": -0.24}, "top_over_its_two_ends_eV": {"r²SCAN": [1.13, 0.41]}, "top_over_the_lowest_form_eV": {"r²SCAN": 1.13}}, {"hop": 2, "between_forms": ["A", "D"], "atoms_that_move_A": [["S", 1.64], ["Ir", 0.9]], "S_at_the_top": {"height_A": 0.39, "neighbours_A": {"Ir": [2.14, 2.14, 2.19, 2.21, 2.44]}, "next_atom_beyond_those_A": 2.73, "Voronoi_volume_A3": 12.1, "Bader_charge_e": -0.25}, "top_over_its_two_ends_eV": {"r²SCAN": [1.51, 0.28]}, "top_over_the_lowest_form_eV": {"r²SCAN": 1.51}}, {"hop": 3, "between_forms": ["B", "D"], "atoms_that_move_A": [["S", 1.72]], "S_at_the_top": {"height_A": 0.09, "neighbours_A": {"Ir": [2.18, 2.19, 2.22, 2.43, 2.57]}, "next_atom_beyond_those_A": 2.81, "Voronoi_volume_A3": 13.7, "Bader_charge_e": -0.25}, "top_over_its_two_ends_eV": {"r²SCAN": [1.29, 0.32]}, "top_over_the_lowest_form_eV": {"r²SCAN": 1.55}}], "lowest_route_along_[-111]": {"hops_in_a_repeat": 6, "repeat_A": {"[-111]": 6.66, "[1-45]": 0.0}, "highest_hop": 1, "migration_barrier_eV": {"r²SCAN": 1.13, "PBEsol": 1.32, "RPBE": 1.06}}, "lowest_route_along_[1-45]": {"hops_in_a_repeat": 4, "repeat_A": {"[-111]": 2.22, "[1-45]": 4.15}, "highest_hop": 3, "migration_barrier_eV": {"r²SCAN": 1.55, "PBEsol": 1.88, "RPBE": 1.45}}}], "result": {"in the perfect crystal": {"carried_in_r²SCAN_by": "S in place of Ir, with one Ir vacancy", "activation_energy_eV": {"r²SCAN": 2.72, "PBEsol": 3.02, "RPBE": 2.62}}, "along [-111]": {"carried_in_r²SCAN_by": "S as an interstitial, or on a site beside an interstitial Ir atom", "activation_energy_eV": {"r²SCAN": 2.25, "PBEsol": 2.26, "RPBE": 2.07}}, "along [1-45]": {"carried_in_r²SCAN_by": "S in place of Ir, with one Ir vacancy", "activation_energy_eV": {"r²SCAN": 2.57, "PBEsol": 2.81, "RPBE": 2.36}}, "segregation_energy_eV_negative_if_bound": {"r²SCAN": -2.03, "PBEsol": -2.03, "RPBE": -1.82}, "easiest_top_over_the_lowest_state_in_the_perfect_crystal_eV": {"r²SCAN": 0.22, "PBEsol": 0.23, "RPBE": 0.25}, "easiest_direction_less_the_perfect_crystal_eV": {"r²SCAN": -0.46, "PBEsol": -0.76, "RPBE": -0.55}, "agreement": "The methods agree on the sign. In r²SCAN, PBEsol and RPBE the activation energy is lower along the boundary. They span 0.30 eV, or 39% of the largest.", "with_the_segregation_energy_counted": {"about": "That difference plus the segregation energy is the change in the activation energy of the flux of S, while it's dilute and in equilibrium with the perfect crystal. A strongly bound one soon fills its sites, and then gains less.", "easiest_direction_less_the_perfect_crystal_eV": {"r²SCAN": -2.5, "PBEsol": -2.79, "RPBE": -2.37}, "agreement": "The methods agree on the sign. In r²SCAN, PBEsol and RPBE that flux has a lower activation energy along the boundary. They span 0.42 eV, or 15% of the largest."}, "log10_rates": {"about": "The common logarithm of (kT/h) exp(−E/kT), per second, with that activation energy as E. The prefactor is assumed, and entropies and correlation are left out, so it may be off by a few powers of ten.", "at_100_C": {"easiest direction": {"r²SCAN": -17.5, "PBEsol": -17.6, "RPBE": -15.1, "spread": 2.5}, "perfect crystal": {"r²SCAN": -23.8, "PBEsol": -27.9, "RPBE": -22.5, "spread": 5.4}}, "at_400_C": {"easiest direction": {"r²SCAN": -3.7, "PBEsol": -3.8, "RPBE": -2.4, "spread": 1.4}, "perfect crystal": {"r²SCAN": -7.2, "PBEsol": -9.5, "RPBE": -6.5, "spread": 3.0}}}}, "structures": {"of": "S as an interstitial, or on a site beside an interstitial Ir atom, at the boundary, relaxed in r²SCAN", "cell_A": [[8.8796, -4.1531, 0.0], [2.2199, 8.3061, 0.0], [0.0, 0.0, 25.2326]], "boundary_at_z_A": 12.62, "symbols": "Ir Ir Ir Ir Ir Ir Ir Ir Ir Ir Ir Ir Ir Ir Ir Ir Ir Ir Ir Ir Ir Ir Ir Ir Ir Ir Ir Ir Ir Ir Ir Ir Ir Ir Ir Ir Ir Ir Ir Ir Ir Ir Ir Ir Ir Ir Ir Ir Ir Ir Ir Ir Ir Ir Ir Ir Ir Ir Ir Ir Ir Ir Ir Ir Ir Ir Ir Ir Ir Ir Ir Ir Ir Ir Ir Ir Ir Ir Ir Ir Ir Ir Ir Ir Ir Ir Ir Ir Ir Ir Ir Ir Ir Ir Ir Ir Ir Ir Ir Ir Ir Ir Ir Ir Ir Ir Ir Ir Ir Ir Ir Ir Ir Ir Ir Ir Ir Ir Ir Ir Ir Ir Ir Ir Ir Ir Ir Ir Ir Ir Ir Ir Ir Ir Ir Ir Ir Ir Ir Ir Ir Ir Ir Ir S", "lowest_form_A": [[1.6, 5.79, 0.54], [1.78, 3.28, 0.89], [-0.57, 4.53, 1.4], [-0.59, 1.93, 1.96], [0.52, 6.08, 23.27], [2.76, 4.53, 23.83], [-1.55, 3.28, 24.35], [0.5, 1.64, 24.7], [8.26, 5.79, 0.54], [8.44, 3.28, 0.89], [6.08, 4.53, 1.4], [6.07, 1.93, 1.96], [7.18, 6.08, 23.27], [9.41, 4.53, 23.83], [5.11, 3.28, 24.35], [7.15, 1.64, 24.7], [6.04, 9.94, 0.54], [6.22, 7.43, 0.89], [3.86, 8.68, 1.4], [3.85, 6.08, 1.96], [4.96, 10.23, 23.27], [7.19, 8.68, 23.83], [2.89, 7.43, 24.35], [4.93, 5.79, 24.7], [1.67, 7.57, 2.46], [1.66, 4.88, 2.97], [1.66, 2.22, 3.46], [-0.55, 3.72, 3.98], [3.89, 5.19, 4.49], [1.68, 6.68, 5.0], [1.68, 4.0, 5.53], [-0.55, 5.49, 6.01], [-0.53, 2.83, 6.56], [3.89, 4.32, 7.04], [1.67, 5.81, 7.52], [1.69, 3.12, 8.07], [-0.54, 4.62, 8.57], [-0.53, 1.94, 9.1], [1.68, 7.58, 9.6], [1.65, 4.93, 10.06], [1.71, 2.2, 10.67], [-0.59, 3.74, 11.14], [3.88, 5.13, 11.6], [1.73, 6.77, 12.08], [0.55, 2.44, 13.2], [0.46, 5.12, 13.62], [2.87, 3.69, 14.14], [2.81, 6.39, 14.59], [0.55, 0.72, 15.13], [0.53, 3.39, 15.67], [0.56, 6.09, 16.13], [2.77, 4.59, 16.65], [-1.67, 3.11, 17.15], [0.55, 1.62, 17.69], [0.55, 4.31, 18.19], [2.78, 2.82, 18.68], [2.77, 5.47, 19.23], [-1.66, 3.99, 19.7], [0.56, 2.51, 20.21], [0.55, 5.19, 20.74], [2.78, 3.71, 21.25], [2.76, 6.37, 21.78], [0.55, 0.73, 22.26], [0.56, 3.41, 22.77], [8.33, 7.57, 2.46], [8.32, 4.89, 2.97], [8.32, 2.22, 3.46], [6.11, 3.71, 3.98], [10.55, 5.2, 4.49], [8.34, 6.68, 5.03], [8.34, 4.0, 5.53], [6.11, 5.48, 6.01], [6.12, 2.83, 6.56], [10.55, 4.32, 7.04], [8.33, 5.8, 7.55], [8.34, 3.12, 8.09], [6.12, 4.6, 8.59], [6.13, 1.94, 9.12], [8.34, 7.57, 9.6], [8.33, 4.91, 10.11], [8.34, 2.26, 10.67], [6.18, 3.79, 11.2], [10.43, 5.07, 11.66], [8.38, 6.67, 12.07], [7.26, 2.52, 13.18], [7.12, 5.05, 13.54], [9.45, 3.76, 14.05], [9.44, 6.37, 14.6], [7.21, 0.73, 15.12], [7.22, 3.41, 15.62], [7.21, 6.08, 16.12], [9.43, 4.59, 16.64], [5.0, 3.11, 17.15], [7.21, 1.64, 17.68], [7.21, 4.31, 18.19], [9.44, 2.82, 18.68], [9.42, 5.48, 19.22], [5.0, 3.99, 19.7], [7.22, 2.51, 20.21], [7.21, 5.19, 20.74], [9.44, 3.71, 21.25], [9.43, 6.37, 21.77], [7.2, 0.73, 22.26], [7.22, 3.41, 22.77], [6.11, 11.72, 2.46], [6.1, 9.04, 2.97], [6.1, 6.37, 3.46], [3.89, 7.87, 3.98], [8.33, 9.35, 4.49], [6.12, 10.82, 5.03], [6.11, 8.15, 5.53], [3.89, 9.64, 6.02], [3.9, 6.98, 6.55], [8.33, 8.47, 7.04], [6.11, 9.94, 7.55], [6.12, 7.27, 8.08], [3.91, 8.76, 8.59], [3.91, 6.1, 9.08], [6.16, 11.7, 9.59], [6.13, 9.04, 10.12], [6.14, 6.39, 10.65], [3.94, 7.92, 11.2], [8.27, 9.19, 11.69], [6.27, 10.78, 12.07], [5.08, 6.68, 13.17], [4.93, 9.2, 13.55], [7.26, 7.92, 14.04], [7.24, 10.52, 14.6], [5.0, 4.9, 15.12], [5.0, 7.56, 15.63], [4.99, 10.22, 16.14], [7.21, 8.74, 16.65], [2.78, 7.26, 17.16], [4.99, 5.79, 17.69], [4.99, 8.46, 18.2], [7.22, 6.97, 18.68], [7.21, 9.63, 19.22], [2.78, 8.14, 19.7], [4.99, 6.66, 20.22], [4.99, 9.34, 20.74], [7.22, 7.86, 21.25], [7.21, 10.52, 21.77], [4.98, 4.88, 22.27], [5.0, 7.56, 22.77], [1.86, 4.08, 12.15]], "top_of_the_easiest_route_A": [[1.6, 5.79, 0.54], [1.78, 3.28, 0.89], [-0.57, 4.53, 1.4], [-0.59, 1.93, 1.96], [0.52, 6.08, 23.27], [2.76, 4.53, 23.83], [-1.55, 3.28, 24.35], [0.5, 1.64, 24.7], [8.26, 5.79, 0.54], [8.44, 3.28, 0.89], [6.08, 4.53, 1.4], [6.07, 1.93, 1.96], [7.18, 6.08, 23.27], [9.41, 4.53, 23.83], [5.11, 3.28, 24.35], [7.15, 1.64, 24.7], [6.04, 9.94, 0.54], [6.22, 7.43, 0.89], [3.86, 8.68, 1.4], [3.85, 6.08, 1.96], [4.96, 10.23, 23.27], [7.19, 8.68, 23.83], [2.89, 7.43, 24.35], [4.93, 5.79, 24.7], [1.67, 7.56, 2.45], [1.66, 4.87, 2.96], [1.66, 2.21, 3.46], [-0.56, 3.7, 3.98], [3.88, 5.18, 4.48], [1.67, 6.65, 4.99], [1.67, 3.97, 5.52], [-0.56, 5.46, 6.0], [-0.54, 2.8, 6.54], [3.88, 4.29, 7.04], [1.64, 5.78, 7.51], [1.68, 3.08, 8.06], [-0.56, 4.57, 8.54], [-0.56, 1.86, 9.02], [1.67, 7.56, 9.6], [1.78, 4.86, 10.0], [1.69, 2.16, 10.62], [-0.74, 3.49, 11.0], [3.89, 5.06, 11.67], [1.8, 6.74, 12.13], [0.63, 2.6, 13.14], [0.57, 5.27, 13.9], [2.87, 3.78, 14.08], [2.85, 6.43, 14.63], [0.57, 0.79, 15.12], [0.57, 3.41, 15.69], [0.57, 6.16, 16.27], [2.8, 4.62, 16.66], [-1.65, 3.14, 17.16], [0.56, 1.65, 17.7], [0.56, 4.34, 18.21], [2.8, 2.84, 18.68], [2.78, 5.5, 19.23], [-1.65, 4.01, 19.71], [0.57, 2.53, 20.22], [0.56, 5.2, 20.75], [2.78, 3.72, 21.25], [2.77, 6.38, 21.78], [0.55, 0.74, 22.27], [0.56, 3.42, 22.78], [8.33, 7.56, 2.46], [8.32, 4.88, 2.97], [8.31, 2.21, 3.45], [6.11, 3.7, 3.98], [10.54, 5.18, 4.48], [8.33, 6.66, 5.02], [8.33, 3.97, 5.52], [6.09, 5.46, 6.01], [6.12, 2.8, 6.56], [10.54, 4.27, 7.02], [8.31, 5.76, 7.53], [8.33, 3.09, 8.08], [6.11, 4.57, 8.59], [6.13, 1.91, 9.12], [8.24, 7.53, 9.58], [8.32, 4.85, 10.12], [8.32, 2.21, 10.67], [6.14, 3.73, 11.21], [10.44, 5.05, 11.68], [8.3, 6.64, 12.08], [7.29, 2.5, 13.2], [7.09, 5.01, 13.53], [9.48, 3.81, 14.06], [9.48, 6.43, 14.59], [7.21, 0.77, 15.16], [7.24, 3.45, 15.63], [7.24, 6.12, 16.11], [9.44, 4.64, 16.65], [5.01, 3.14, 17.15], [7.22, 1.67, 17.72], [7.22, 4.34, 18.2], [9.45, 2.87, 18.74], [9.44, 5.5, 19.23], [5.01, 4.01, 19.7], [7.22, 2.54, 20.23], [7.22, 5.21, 20.74], [9.44, 3.73, 21.27], [9.43, 6.38, 21.78], [7.21, 0.74, 22.27], [7.22, 3.42, 22.78], [6.11, 11.71, 2.46], [6.1, 9.03, 2.97], [6.1, 6.36, 3.46], [3.89, 7.85, 3.97], [8.32, 9.33, 4.49], [6.11, 10.81, 5.02], [6.11, 8.13, 5.52], [3.88, 9.62, 6.01], [3.88, 6.95, 6.54], [8.32, 8.45, 7.04], [6.11, 9.92, 7.54], [6.08, 7.23, 8.06], [3.89, 8.72, 8.57], [3.91, 6.08, 9.09], [6.15, 11.67, 9.61], [6.1, 9.02, 10.11], [6.09, 6.36, 10.64], [3.93, 7.92, 11.21], [8.24, 9.19, 11.69], [6.18, 10.82, 12.07], [5.08, 6.69, 13.18], [4.91, 9.22, 13.54], [7.25, 7.96, 14.06], [7.25, 10.56, 14.59], [5.02, 4.93, 15.13], [5.03, 7.61, 15.63], [5.02, 10.26, 16.13], [7.23, 8.78, 16.66], [2.8, 7.31, 17.17], [5.01, 5.82, 17.69], [5.0, 8.49, 18.2], [7.23, 7.0, 18.68], [7.22, 9.66, 19.23], [2.79, 8.16, 19.72], [5.01, 6.69, 20.22], [5.0, 9.36, 20.75], [7.22, 7.88, 21.25], [7.21, 10.54, 21.78], [4.99, 4.89, 22.27], [5.0, 7.57, 22.78], [0.82, 4.61, 11.91]]}, "run_times": ["search for forms and paths on the learned potential PET-MAD, 31 runs (107 to 145 atoms): 2 to 2,195 s each on 8 vCPUs (AMD EPYC, Intel Xeon).", "search for forms and paths on the learned potential PET-MAD, 2 runs (143 to 145 atoms): 6,216 to 7,848 s each on 16 vCPUs (AMD EPYC, Intel Xeon).", "force constants on the learned potential PET-MAD, from which DFT's optimiser starts, 22 runs (143 to 145 atoms): 35 to 210 s each on 8 vCPUs (AMD EPYC, Intel Xeon).", "r²SCAN relaxations of forms, paths and saddles in the DFT code, 31 runs (143 to 145 atoms): 22 to 211 s each on one H100.", "r²SCAN single point, with a search for lower electronic states, in the DFT code, 21 runs (108 to 145 atoms): 40 to 74 s each on one H100.", "PBEsol stresses of the perfect crystal, for its lattice, in the DFT code (1 atoms): 5 s on 16 vCPUs (AMD EPYC).", "PBEsol single point, with a search for lower electronic states, in the DFT code, 9 runs (143 to 145 atoms): 21 to 30 s each on one H100.", "RPBE stresses of the perfect crystal, for its lattice, in the DFT code (1 atoms): 5 s on 16 vCPUs (AMD EPYC).", "RPBE single point, with a search for lower electronic states, in the DFT code, 9 runs (143 to 145 atoms): 23 to 34 s each on one H100.", "r²SCAN single point, with a search for lower electronic states, in the DFT code, 2 runs (108 to 144 atoms): 49 to 57 s each on one H200.", "PBEsol single point, with a search for lower electronic states, in the DFT code (144 atoms): 24 s on one H200.", "RPBE single point, with a search for lower electronic states, in the DFT code (144 atoms): 25 s on one H200.", "r²SCAN relaxations of forms, paths and saddles in the DFT code, 10 runs (107 to 108 atoms): 375 to 4,251 s each on 8 vCPUs (AMD EPYC, Intel Xeon).", "PBEsol single point, with a search for lower electronic states, in the DFT code, 4 runs (107 to 108 atoms): 181 to 254 s each on 8 vCPUs (AMD EPYC, AMD EPYC 9755, Intel Xeon).", "RPBE single point, with a search for lower electronic states, in the DFT code, 4 runs (107 to 108 atoms): 178 to 270 s each on 8 vCPUs (AMD EPYC, AMD EPYC 9755).", "r²SCAN single point, with a search for lower electronic states, in the DFT code, 3 runs (107 atoms): 384 to 700 s each on 16 vCPUs (AMD EPYC, AMD EPYC 9755)."]}